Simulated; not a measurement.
{"property": "segregation of a dopant, solute or vacancy to a planar fault", "host": "Hf", "host_structure": "hcp", "fault": "I2 stacking fault on (0 0 0 1)", "guest": "a vacancy of Hf", "series": ["Guests on sites of Hf at the I2 stacking fault on (0 0 0 1) in hcp Hf"], "definition": "A segregation energy is that of the cell with the guest at a site, less that with it at the reference, 11.4 Å from the fault's middle. A negative one means that the fault binds the guest.", "method": "r²SCAN, with plane waves and PAW, in a fixed periodic cell of 120 sites, in which the faults lie 25 Å apart and the guest 11.1 Å from its images. The learned potential PET-MAD, which knows no charge, relaxed 12 starts, with the guest or its neighbours pushed off each site. r²SCAN relaxed every atom, from each ideal site, keeping each start's symmetry. The plane waves faded out smoothly about a cutoff of 330 eV, with Gaussian smearing of 0.2 eV, and energies are taken to zero width. It was relaxed on 3×3×1 k-points, and its energy is on 6×6×2. The DFT code's search for lower electronic states ran on each final structure, on the coarser mesh, and included magnetic ones. PBEsol and RPBE repeated the main sites as single points on r²SCAN's structures, at 300 and 300 eV. The structures were scaled by 0.989 for PBEsol and 1.012 for RPBE, which brings the pure host to that functional's own volume. There is no spin–orbit coupling, and no vibration or temperature. Neighbours are listed out to 3.81 Å, or to 1.22 times the nearest one's distance if that is more.", "known_errors": "These segregation energies haven't been checked against measurements. Wider or longer cells, or denser k-meshes, moved the energies of ten substitutional solutes in nonmagnetic elemental metals by 0.005 eV (5%) on average, and at most by 0.02. Larger cells weren't tried in compounds. A search with three times the starts and no symmetry changed one of 13 cases drawn at random, none of them an interstitial, by over 0.01 eV. That was Ni in TiN, by 0.06, which can leave its site in several directions. A metal's expansion is an estimate, corrected by the finer mesh's stress and a guessed stiffness, and can differ by 0.05 Å from its relaxed structure's.", "doubts": ["Some of these results are doubtful; see the notes after them."], "segregation_energy_on_the_site_nearest_the_fault's_middle_eV": {"r2SCAN": -0.004, "PBEsol": 0.051, "RPBE": -0.008}, "agreement": "A method is within 0.01 of zero, so the sign is unsure. They span 0.059, or 281% of their mean size.", "lowest_site_near_the_fault": {"height_ang": -3.83, "segregation_energy_eV": {"r2SCAN": -0.029, "PBEsol": -0.007, "RPBE": -0.015}}, "sites": [{"height_ang": -1.28, "segregation_energy_eV": {"r2SCAN": -0.004, "PBEsol": 0.051, "RPBE": -0.008}, "r2SCAN": {"without_the_guest": {"stacking": "cubic", "neighbours_ang": "3 Hf at 3.144, 3 Hf at 3.160, 6 Hf at 3.199"}, "neighbours_ang": "3 Hf at 3.159, 3 Hf at 3.197, 6 Hf at 3.245", "segregation_on_the_coarser_mesh_eV": 0.044}}, {"height_ang": -3.83, "segregation_energy_eV": {"r2SCAN": -0.029, "PBEsol": -0.007, "RPBE": -0.015}, "r2SCAN": {"without_the_guest": {"stacking": "hexagonal", "neighbours_ang": "3 Hf at 3.137, 3 Hf at 3.144, 6 Hf at 3.199"}, "neighbours_ang": "3 Hf at 3.104, 3 Hf at 3.132, 6 Hf at 3.216", "segregation_on_the_coarser_mesh_eV": -0.002}}, {"height_ang": -8.88, "segregation_energy_eV": {"r2SCAN": 0.013}, "r2SCAN": {"without_the_guest": {"stacking": "hexagonal", "neighbours_ang": "3 Hf at 3.123, 3 Hf at 3.130, 6 Hf at 3.199"}, "neighbours_ang": "3 Hf at 3.087, 3 Hf at 3.098, 6 Hf at 3.198", "segregation_on_the_coarser_mesh_eV": 0.009}}, {"height_ang": -11.41, "role": "the reference", "stands_at_eV": 0.0, "r2SCAN": {"without_the_guest": {"stacking": "hexagonal", "neighbours_ang": "3 Hf at 3.125, 3 Hf at 3.130, 6 Hf at 3.199"}, "neighbours_ang": "3 Hf at 3.088, 3 Hf at 3.097, 6 Hf at 3.196"}}], "relaxation_volume_at_the_reference_from_the_cell's_pressure_r2SCAN_ang3": -8.2, "clean_fault_r2SCAN": {"energy_mJ_per_m2": 346, "expansion_along_the_normal_ang": 0.1, "volume_for_each_site_ang3": 22.45}, "perfect_crystal_r2SCAN": {"space_group": "P6_3/mmc (194)", "unstrained_cell_to_which_the_indices_refer": {"a_ang": 3.198, "b_ang": 3.198, "c_ang": 5.047, "alpha": 90.0, "beta": 90.0, "gamma": 120.0}, "bulk_modulus_at_fixed_shape_and_sites_GPa": 110}, "structures_r2SCAN": {"about": "The atoms are those nearest the guest, in Å from it, with z along the fault's normal.", "cell_ang": [[9.596, -5.54, 0.0], [0.0, 11.08, 0.0], [-1.599, -0.923, 25.337]], "at_a_height_of_-1.28_ang": ["Hf -1.599 -0.923 -2.559", "Hf 1.602 -0.924 -2.563", "Hf 0.000 1.849 -2.563", "Hf 1.626 0.939 2.586", "Hf 0.000 -1.875 2.589", "Hf -1.624 0.938 2.589", "Hf 3.243 0.000 -0.002", "Hf 1.621 2.809 -0.002", "Hf -1.623 -2.810 -0.003", "Hf -3.245 0.000 -0.003", "Hf 1.622 -2.812 -0.003", "Hf -1.624 2.811 -0.003", "Hf 0.001 -3.687 -2.549", "Hf -3.193 1.845 -2.549", "Hf 3.195 1.845 -2.550", "Hf -3.219 -1.859 2.565", "Hf 3.221 -1.858 2.564", "Hf 0.001 3.718 2.564", "Hf -0.001 -0.001 -5.001", "Hf 1.596 -0.921 5.069", "Hf -1.598 -0.922 5.069", "Hf 0.000 1.842 5.069", "Hf -1.595 -4.590 2.556", "Hf -4.772 0.914 2.556", "Hf 1.597 -4.591 2.556", "Hf -3.177 3.678 2.556", "Hf 3.189 -3.692 -2.529", "Hf -1.603 4.608 -2.529", "Hf 4.793 -0.914 -2.529", "Hf 1.605 4.608 -2.529"], "at_the_reference": ["Hf -1.595 -0.921 -2.477", "Hf 1.597 -0.922 -2.478", "Hf 0.000 1.844 -2.478", "Hf -1.596 -0.921 2.487", "Hf 1.600 -0.922 2.488", "Hf 0.001 1.846 2.488", "Hf 1.632 2.748 0.000", "Hf 3.196 0.039 0.000", "Hf -1.564 -2.788 0.000", "Hf -3.196 0.040 0.000", "Hf 1.564 -2.788 0.000", "Hf -1.633 2.748 0.000", "Hf 0.001 -3.686 -2.523", "Hf -3.191 1.844 -2.523", "Hf 3.193 1.844 -2.523", "Hf 0.001 -3.686 2.531", "Hf -3.191 1.844 2.531", "Hf 3.194 1.844 2.530", "Hf 0.000 0.000 4.943", "Hf -0.001 0.000 -4.943", "Hf 3.180 -3.687 -2.509", "Hf -1.603 4.598 -2.509", "Hf 4.785 -0.909 -2.509", "Hf 1.605 4.599 -2.509", "Hf -4.783 -0.909 2.518", "Hf -3.179 -3.687 2.518", "Hf 3.181 -3.688 2.518", "Hf -1.603 4.599 2.518", "Hf -4.790 -2.766 -0.001", "Hf 0.000 5.531 0.000"]}, "notes_on_the_results": {"doubts": ["The two farthest sites differ by 0.013 eV, or 45% of the largest energy near the fault, so the reference is that uncertain."]}, "run_times": ["r²SCAN relaxation of the perfect crystal, in the DFT code (2 atoms): 20 s on 8 vCPUs (AMD EPYC).", "r²SCAN relaxation of a fault, with single points of it and of the perfect crystal, in the DFT code (10 atoms): 717 s on 16 vCPUs (Intel Xeon).", "a search of a guest's sites and forms on the learned potential PET-MAD (120 atoms): 25 s on 16 vCPUs (AMD EPYC).", "r²SCAN runs of the wide cell without a guest, in the DFT code, 2 runs (120 atoms): 301 to 1,050 s each on 16 vCPUs (AMD EPYC 9755, Intel Xeon).", "r²SCAN relaxation and single point of a guest at one site, in the DFT code, 4 runs (119 atoms): 2,501 to 5,413 s each on 16 vCPUs (Intel Xeon).", "PBEsol search for the perfect crystal's volume, in the DFT code (2 atoms): 12 s on 8 vCPUs (Intel Xeon).", "PBEsol single points on r²SCAN's structures, in the DFT code, 3 runs (119 atoms): 1,146 to 1,266 s each on 16 vCPUs (AMD EPYC 9755, Intel Xeon 6975P-C).", "RPBE search for the perfect crystal's volume, in the DFT code (2 atoms): 15 s on 8 vCPUs (Intel Xeon).", "RPBE single points on r²SCAN's structures, in the DFT code, 3 runs (119 atoms): 1,016 to 1,364 s each on 16 vCPUs (AMD EPYC 9755, Intel Xeon 6975P-C)."]}